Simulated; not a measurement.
{"series": "The (111) films of Al (fcc), with H on the upper face", "what_changes": "the thickness", "about": "These values are gathered from the members' own records, and the series may have further members that aren't given here. A pair of members is compared in the methods that have both. The methods disagree on it if two put it in opposite orders, each by more than any stated margin, and it's otherwise too close to tell if one is within that margin. Signs are counted likewise. A percentage is null where the mean size is within the margin. Agreement between methods doesn't show that they're right.", "quantities": [{"quantity": "the ballistic conductance per area along [10-1], in 1/(fΩ m²)", "methods_and_checks": ["Plane-wave DFT in VASP, for perfect, free-standing cuts through the crystal, relaxed in r²SCAN, and scaled to each other method's lattice. The cover has one atom in every 2 repeats of the bare film, or 7.3 per nm². It's perfectly ordered, so it changes the bands but scatters nothing. Its atoms lie 2.8 Å apart, in rows that are 4.9 Å apart and run at 60° to [10-1] and 30° to [1-21]. Sizes are nominal. The ballistic conductance counts the open channels at 300 K, and isn't a resistivity. It hasn't been checked against measurements."], "members": [{"member": "0.69 nm, of Al6H", "note": "In r²SCAN the cover is unstable to its molecules at this coverage.", "r²SCAN": 0.882, "PBEsol": 0.908, "RPBE": 0.879}, {"member": "1.15 nm, of Al10H", "note": "In r²SCAN the cover is unstable to its molecules at this coverage.", "r²SCAN": 0.995, "PBEsol": 1.02, "RPBE": 0.996}], "agreement": {"margin": 0.04, "all methods": {"on_each_member's_sign": {"agree": 2, "disagree": 0}, "on_each_pair's_order": {"agree": 1, "disagree": 0}}, "PBEsol against r²SCAN": {"on_each_member's_sign": {"agree": 2, "disagree": 0}, "on_each_pair's_order": {"agree": 1, "disagree": 0}, "mean_difference": 0.0255, "mean_absolute_difference_as_percent_of_the_mean_size": 2.7, "mean_absolute_difference_in_changes_between_members_as_percent_of_their_mean_size": 0.9}, "RPBE against r²SCAN": {"on_each_member's_sign": {"agree": 2, "disagree": 0}, "on_each_pair's_order": {"agree": 1, "disagree": 0}, "mean_difference": -0.001, "mean_absolute_difference_as_percent_of_the_mean_size": 0.2, "mean_absolute_difference_in_changes_between_members_as_percent_of_their_mean_size": 3.5}}}, {"quantity": "the ballistic conductance per area along [1-21], in 1/(fΩ m²)", "methods_and_checks": ["Plane-wave DFT in VASP, for perfect, free-standing cuts through the crystal, relaxed in r²SCAN, and scaled to each other method's lattice. The cover has one atom in every 2 repeats of the bare film, or 7.3 per nm². It's perfectly ordered, so it changes the bands but scatters nothing. Its atoms lie 2.8 Å apart, in rows that are 4.9 Å apart and run at 60° to [10-1] and 30° to [1-21]. Sizes are nominal. The ballistic conductance counts the open channels at 300 K, and isn't a resistivity. It hasn't been checked against measurements."], "members": [{"member": "0.69 nm, of Al6H", "note": "In r²SCAN the cover is unstable to its molecules at this coverage.", "r²SCAN": 0.888, "PBEsol": 0.917, "RPBE": 0.878}, {"member": "1.15 nm, of Al10H", "note": "In r²SCAN the cover is unstable to its molecules at this coverage.", "r²SCAN": 0.979, "PBEsol": 0.998, "RPBE": 0.976}], "agreement": {"margin": 0.04, "all methods": {"on_each_member's_sign": {"agree": 2, "disagree": 0}, "on_each_pair's_order": {"agree": 1, "disagree": 0}}, "PBEsol against r²SCAN": {"on_each_member's_sign": {"agree": 2, "disagree": 0}, "on_each_pair's_order": {"agree": 1, "disagree": 0}, "mean_difference": 0.024, "mean_absolute_difference_as_percent_of_the_mean_size": 2.6, "mean_absolute_difference_in_changes_between_members_as_percent_of_their_mean_size": 11.0}, "RPBE against r²SCAN": {"on_each_member's_sign": {"agree": 2, "disagree": 0}, "on_each_pair's_order": {"agree": 1, "disagree": 0}, "mean_difference": -0.0065, "mean_absolute_difference_as_percent_of_the_mean_size": 0.7, "mean_absolute_difference_in_changes_between_members_as_percent_of_their_mean_size": 7.7}}}, {"quantity": "the adsorption energy over half a molecule, in eV", "methods_and_checks": ["Plane-wave DFT in VASP, for perfect, free-standing cuts through the crystal, relaxed in r²SCAN, and scaled to each other method's lattice. The cover has one atom in every 2 repeats of the bare film, or 7.3 per nm². It's perfectly ordered, so it changes the bands but scatters nothing. Its atoms lie 2.8 Å apart, in rows that are 4.9 Å apart and run at 60° to [10-1] and 30° to [1-21]. Sizes are nominal. The ballistic conductance counts the open channels at 300 K, and isn't a resistivity. It hasn't been checked against measurements."], "members": [{"member": "0.69 nm, of Al6H", "note": "In r²SCAN the cover is unstable to its molecules at this coverage.", "r²SCAN": 0.3, "PBEsol": 0.19, "RPBE": 0.41}, {"member": "1.15 nm, of Al10H", "note": "In r²SCAN the cover is unstable to its molecules at this coverage.", "r²SCAN": 0.23, "PBEsol": 0.13, "RPBE": 0.36}], "agreement": {"margin": 0.03, "all methods": {"on_each_member's_sign": {"agree": 2, "disagree": 0}, "on_each_pair's_order": {"agree": 1, "disagree": 0}}, "PBEsol against r²SCAN": {"on_each_member's_sign": {"agree": 2, "disagree": 0}, "on_each_pair's_order": {"agree": 1, "disagree": 0}, "mean_difference": -0.105, "mean_absolute_difference_as_percent_of_the_mean_size": 39.6, "mean_absolute_difference_in_changes_between_members_as_percent_of_their_mean_size": 14.3}, "RPBE against r²SCAN": {"on_each_member's_sign": {"agree": 2, "disagree": 0}, "on_each_pair's_order": {"agree": 1, "disagree": 0}, "mean_difference": 0.12, "mean_absolute_difference_as_percent_of_the_mean_size": 45.3, "mean_absolute_difference_in_changes_between_members_as_percent_of_their_mean_size": 28.6}}}]}